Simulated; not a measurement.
{"property": "segregation of a dopant, solute or vacancy to a planar fault", "host": "ZnO", "host_structure": "wurtzite", "fault": "inversion domain boundary of the type IDB* on (1 0 -1 0)", "guest": "Sb on a site of O, at a charge of −1", "series": ["Guests on sites of O at the inversion domain boundary of the type IDB* on (1 0 -1 0) in wurtzite ZnO"], "definition": "A segregation energy is that of the cell with the guest at a site, less that with it at the reference, 7.5 Å from the fault's middle. A negative one means that the fault binds the guest. The two elements change places across the boundary, and one side is shifted by c/2, so that as built no like atoms bond. The cell has a uniform background of opposite charge, and no free carriers. The record is for this charge alone, which needn't be the stable one.", "method": "r²SCAN, with plane waves and PAW, in a fixed periodic cell of 288 sites, in which the faults lie 17 Å apart and the guest 9.7 Å from its images. The learned potential PET-MAD, which knows no charge, relaxed 24 starts, with the guest or its neighbours pushed off each site. r²SCAN relaxed every atom, from each ideal site and from a form off it, shaken and without symmetry. The plane waves faded out smoothly about a cutoff of 540 eV, with Gaussian smearing of 0.01 eV, and energies are taken to zero width. The k-mesh was 2×2×1, shifted off Γ. The DFT code's search for lower electronic states ran on each final structure, and included magnetic ones. HSE06 and PBEsol repeated the main sites as single points on r²SCAN's structures, at 510 and 510 eV. The structures were scaled by 0.999 for PBEsol, which brings the pure host to that functional's own volume. There is no spin–orbit coupling, and no vibration or temperature. Neighbours are listed out to 2.40 Å, or to 1.22 times the nearest one's distance if that is more.", "known_errors": "No segregation energy has been checked against a measurement. Wider or longer cells moved ten guests' energies by 0.003 eV (3%) on average, and at most by 0.019. A search with about three times the starts, and harder shakes, changed one of 32 cases drawn at random by over 0.01 eV: an interstitial H, by 0.08. None of those guests had a lone pair.", "segregation_energy_on_the_site_nearest_the_fault's_middle_eV": {"r2SCAN": 0.106, "HSE06": 0.15, "PBEsol": 0.091}, "agreement": "The methods agree on the sign. They span 0.059, or 51% of their mean size.", "lowest_site_near_the_fault": {"height_ang": -1.9, "segregation_energy_eV": {"r2SCAN": -0.09, "HSE06": -0.063, "PBEsol": -0.047}}, "sites": [{"height_ang": -0.98, "segregation_energy_eV": {"r2SCAN": 0.106, "HSE06": 0.15, "PBEsol": 0.091}, "r2SCAN": {"without_the_guest": {"neighbours_ang": "2 Zn at 1.952, 1 Zn at 1.969, 1 Zn at 2.029", "bader_charge_e": -1.3}, "neighbours_ang": "2 Zn at 2.425, 1 Zn at 2.433, 1 Zn at 2.534, 1 Zn at 2.747", "move_off_the_site_ang": 0.37, "bader_charge_e": -0.68, "gap_on_a_mesh_that_misses_the_band_edges_eV": 0.34}}, {"height_ang": -1.9, "segregation_energy_eV": {"r2SCAN": -0.09, "HSE06": -0.063, "PBEsol": -0.047}, "r2SCAN": {"without_the_guest": {"neighbours_ang": "2 Zn at 1.951, 1 Zn at 1.976, 1 Zn at 1.981", "bader_charge_e": -1.29}, "neighbours_ang": "2 Zn at 2.418, 1 Zn at 2.455, 1 Zn at 2.468", "move_off_the_site_ang": 0.21, "bader_charge_e": -0.63, "gap_on_a_mesh_that_misses_the_band_edges_eV": 0.51}}, {"height_ang": -3.77, "segregation_energy_eV": {"r2SCAN": 0.022}, "r2SCAN": {"without_the_guest": {"neighbours_ang": "2 Zn at 1.969, 2 Zn at 1.977", "bader_charge_e": -1.29}, "neighbours_ang": "2 Zn at 2.432, 1 Zn at 2.447, 1 Zn at 2.458", "move_off_the_site_ang": 0.12, "bader_charge_e": -0.65, "gap_on_a_mesh_that_misses_the_band_edges_eV": 0.39}}, {"height_ang": -4.7, "segregation_energy_eV": {"r2SCAN": 0.0}, "r2SCAN": {"without_the_guest": {"neighbours_ang": "3 Zn at 1.970, 1 Zn at 1.979", "bader_charge_e": -1.29}, "neighbours_ang": "2 Zn at 2.432, 1 Zn at 2.437, 1 Zn at 2.458", "move_off_the_site_ang": 0.16, "bader_charge_e": -0.65, "gap_on_a_mesh_that_misses_the_band_edges_eV": 0.43}}, {"height_ang": -6.57, "segregation_energy_eV": {"r2SCAN": 0.006}, "r2SCAN": {"without_the_guest": {"neighbours_ang": "3 Zn at 1.971, 1 Zn at 1.978", "bader_charge_e": -1.29}, "neighbours_ang": "2 Zn at 2.432, 1 Zn at 2.438, 1 Zn at 2.458", "move_off_the_site_ang": 0.15, "bader_charge_e": -0.65, "gap_on_a_mesh_that_misses_the_band_edges_eV": 0.42}}, {"height_ang": -7.5, "role": "the reference", "stands_at_eV": 0.0, "r2SCAN": {"without_the_guest": {"neighbours_ang": "3 Zn at 1.970, 1 Zn at 1.979", "bader_charge_e": -1.29}, "neighbours_ang": "2 Zn at 2.432, 1 Zn at 2.437, 1 Zn at 2.458", "move_off_the_site_ang": 0.16, "bader_charge_e": -0.65, "gap_on_a_mesh_that_misses_the_band_edges_eV": 0.43}}], "clean_fault_r2SCAN": {"energy_mJ_per_m2": 167, "expansion_along_the_normal_ang": 0.059, "volume_for_each_site_ang3": 11.85}, "perfect_crystal_r2SCAN": {"space_group": "P6_3mc (186)", "unstrained_cell_to_which_the_indices_refer": {"a_ang": 3.236, "b_ang": 3.236, "c_ang": 5.212, "alpha": 90.0, "beta": 90.0, "gamma": 120.0}, "bulk_modulus_at_fixed_shape_and_sites_GPa": 150, "unstrained_gap_eV": 1.26}, "structures_r2SCAN": {"about": "The atoms are those nearest the guest, in Å from it, with z along the fault's normal.", "cell_ang": [[9.707, 0.0, 0.0], [0.0, 10.423, 0.0], [0.0, 0.0, 33.743]], "at_a_height_of_-0.98_ang": ["Sb 0.000 0.000 0.000", "Zn -1.969 -0.475 -1.334", "Zn 1.969 -0.475 -1.334", "Zn 0.000 0.645 2.346", "Zn 0.000 2.533 -0.087", "Zn 0.000 -2.741 -0.185", "O -1.737 -2.474 -1.233", "O 1.737 -2.474 -1.233", "O 0.000 2.644 1.955", "O 3.336 0.339 -0.178", "O -3.336 0.339 -0.178", "O -1.704 -0.164 2.951", "O 1.704 -0.164 2.951", "O 0.000 -2.868 1.859", "O -1.706 0.300 -3.128", "O 1.706 0.300 -3.128", "O -1.632 3.053 -1.096", "O 1.632 3.053 -1.096"], "at_the_reference": ["Sb 0.000 0.000 0.000", "Zn 1.915 -0.905 1.194", "Zn -1.915 -0.906 1.195", "Zn 0.001 -0.902 -2.264", "Zn 0.001 2.458 0.030", "Zn 0.001 -3.161 0.025", "O -3.335 -0.108 0.052", "O 3.336 -0.108 0.052", "O 0.001 2.729 -1.960", "O -1.704 2.731 1.036", "O 1.705 2.732 1.036", "O -1.691 -0.122 -2.970", "O 1.693 -0.122 -2.970", "O 1.715 -0.123 3.017", "O -1.714 -0.123 3.018", "O 0.001 -2.879 -1.972", "O -1.705 -2.882 1.052", "O 1.706 -2.882 1.052"]}, "run_times": ["r²SCAN relaxation of the perfect crystal, in the DFT code (4 atoms): 13 s on 8 vCPUs (AMD EPYC).", "a search of a boundary's structures on the learned potential PET-MAD (48 atoms): 48 s on 16 vCPUs (Intel Xeon).", "r²SCAN relaxation of a fault, with single points of it and of the perfect crystal, in the DFT code (48 atoms): 242 s on 16 vCPUs (AMD EPYC).", "a search of a guest's sites and forms on the learned potential PET-MAD (288 atoms): 234 s on 16 vCPUs (Intel Xeon).", "r²SCAN runs of the wide cell without a guest, in the DFT code, 2 runs (288 atoms): 29 to 182 s each on 16 vCPUs (AMD EPYC, Intel Xeon).", "r²SCAN relaxation and single point of a guest at one site, in the DFT code, 12 runs (288 atoms): 1,010 to 2,195 s each on 16 vCPUs (AMD EPYC, Intel Xeon).", "HSE06 single points on r²SCAN's structures, in the DFT code (288 atoms): 112 s on one H100.", "PBEsol search for the perfect crystal's volume, in the DFT code (4 atoms): 4 s on 8 vCPUs (AMD EPYC).", "PBEsol single points on r²SCAN's structures, in the DFT code, 3 runs (288 atoms): 501 to 822 s each on 16 vCPUs (Intel Xeon)."]}